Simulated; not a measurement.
{"formula": "La6MgTe8", "space_group": "Fm-3m", "property": "Bader charges", "method": {"name": "r²SCAN+rVV10, with Bader's analysis of the density", "program": "our DFT code", "known_error": "In our tests on over 100 crystals, our DFT code's and VASP's mean charges of an element differed by 0.01 e in the median, and by about 0.3 e at most, in perchlorates, where our DFT code's match a calculation with all the electrons."}, "notes": ["Sites are numbered by element in the order of the structure's list, and are given only where an element's atoms differ by 0.05 e or more.", "A Bader charge is not an oxidation state: in a salt it's usually smaller, and in an alloy it also counts how the atoms share the space.", "Our own script averages the atoms' charges, and gives any maximum of the density on a bond between two like atoms of a non-metal or metalloid to those atoms.", "Electrons between the atoms, as in an electride, count as an atom's unless the density has a maximum there.", "The values leave out spin–orbit coupling."], "values": {"mean_charges_e": {"La": 1.58, "Mg": 1.65, "Te": -1.39}, "charges_of_unlike_sites_e": {"Te1": -1.47, "Te2": -1.37}, "mean_basin_volumes_Å3": {"Mg": 7.3, "La": 24.4, "Te": 46.6}}, "structure": {"cell": {"a": 12.846}, "sites": [["Mg", "4a", 0, 0, 0], ["La", "24d", 0, 0.25, 0.25], ["Te", "8c", 0.25, 0.25, 0.25], ["Te", "24e", 0.2392, 0, 0]], "relaxed_in": "r²SCAN+rVV10", "starting_structure": "a guess, made by putting other elements into a known structure and scaling its cell"}, "ground_state": {"method": "r²SCAN+rVV10", "program": "our DFT code", "energy_above_hull_meV_per_atom": 30, "magnetic_order": "none"}, "run_times": {"this_property": ["Our DFT code, r²SCAN+rVV10 single point with Bader charges (15 atoms, 6×6×6 k-mesh): 16 s on 16 vCPUs (AMD EPYC)."]}}